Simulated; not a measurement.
{"property": "local vibrational modes of a defect", "host": "zinc-blende ZnSe", "formula": "ZnSe", "defect": "Al on a site of Zn", "symbol": "Al_Zn", "charge": "+1", "space_group_of_the_host": "F-43m", "series": ["Local modes of an atom on a site of Zn in zinc-blende ZnSe", "Local modes of Al_Zn in zinc-blende ZnSe, by charge", "Local modes of Al_Zn(+1) across hosts"], "method": "Every value is calculated by DFT, and not measured, in the plane-wave PAW program VASP 6.6.1, and is in the meta-GGA r²SCAN unless it's under another method's name. The cell has 64 sites, on the lattice of r²SCAN in our DFT code, with a shifted 2×2×2 k-mesh, a cutoff of 500 eV and the PAW files Al, Se_GW and Zn_GW. Its charge has a uniform background, and its forces no correction for that. Each run began with a rough one in PBEsol, from neutral atoms, whose mismatch in charge can set off a BRMIX warning there. The form and spin that it starts from were the lowest at this charge in HSE06, in a search of many sites, shapes and spins in our DFT code, on an earlier build, in which this charge is stable for some Fermi levels. That leaves out states whose carrier spreads into the host's bands. Such a search misses a lower form in about 4% of cases. r²SCAN relaxed that start, and moved the light atom (Al#1) by ±0.02 Å along three axes. The other force constants began as the perfect supercell's in r²SCAN, with guessed springs for new bonds. Those that a local mode needs were then calculated, by further moves along it, until at least 95% of it lay along calculated moves. That analysis is by our own code. To compare methods, r²SCAN, the screened hybrid HSE06 and the GGAs PBEsol and RPBE were each set to relax the defect in a cell of 64 sites with one k-point, and to move it there along the highest of those modes, up to three (only the highest of a degenerate set), allowing for a small change in their shape. All keep that one lattice. Each method's own would change its values. There is no dispersion term, spin–orbit coupling, temperature or zero-point expansion of the lattice.", "lab_check": "For modes of heavier atoms, r²SCAN passed a check against 45 measured lines in semiconductors, with none in an oxide. It found no mode for one. Its harmonic values of the rest were 2.0% off on average and 9% at worst, and its changes between defects in one host were 8% off, with the right sign in 269 of the 270 that were over 3%. HSE06 was about 2% off, and PBEsol and RPBE 3 to 4% too low. Over both H and heavier atoms, 45 isotope shifts were 4.6% off. Most of the measured lines were read in abstracts, reviews and tables, and no mode in a gap of the host's bands was among them.", "known_error": "No larger cell was tried in this host. In silicon, a cell of this size with this k-mesh mostly gave wavenumbers up to 3% lower than one of 216 sites, and another structure for H beside Pt or Ag. Harder PAW files at 950 eV changed 115 defects' modes by 0.5% on average and 7% at most. Moving every atom changed three defects' by at most 0.2%. A mode near a band's edge can count as local in one cell and not in another, and one can be missed if it's weakly localised, above all in a gap, or if it lies mostly on a displaced neighbour. Under 1,000 cm⁻¹ HSE06's values, which come from its forces, are now and then rough. ", "definitions": "A local mode here lies outside the perfect crystal's phonon bands (over 1% above their top, or in a gap and 2.5% clear of them), and has at least 30% of its kinetic energy on the light atoms and their neighbours. The defect's other atoms may have modes of their own, which are given apart, and only where they were calculated and lie over 2% above the bands. The point group is that of the atoms within about 3 Å of the defect, to 0.05 Å. Modes that it makes degenerate are given as one, at their mean, since the cell's shape and its k-points can split them, and can lower the point group too. Wavenumbers are harmonic unless they're called anharmonic, and are for each element's commonest isotope. Whether a mode shows in infrared absorption or Raman scattering isn't calculated. A light atom's force constants and own wavenumbers are with every other atom held, along its three principal axes, and aren't lines of a spectrum. Its quartiles are those of the wavenumbers among which its kinetic energy along that axis is shared once all atoms move. Inside the host's bands these are rough, since they rest mostly on the perfect crystal's force constants, and are no sharp lines. A small v is a vacancy.", "structure_in_r²SCAN": {"shape": "One Al lies on a 4-fold site of Zn, with 4 Se at 2.41 Å.", "point_group": "Td", "atoms_Å": {"Al#1": "0.000 0.000 0.000", "Se#2": "1.392 -1.393 -1.393", "Se#3": "-1.394 1.395 -1.390", "Se#4": "-1.397 -1.391 1.392", "Se#5": "1.390 1.393 1.396"}, "largest_force_left_eV/Å": 0.008}, "electrons_in_r²SCAN": {"net_spin_μB": 0, "least_gap_within_one_spin_at_the_k_point_eV": 2.93, "energies_of_other_net_spins_above_it_unrelaxed_with_64_sites_and_one_k_point_eV": {"2 μB": 2.83}}, "top_of_the_host's_phonon_bands_in_r²SCAN": "248 cm⁻¹, from the force constants of a perfect cell of 216 sites. Those lack the long-range field of the longest longitudinal optical waves, which may lie higher, or in a gap. Without that field a gap among the optical bands can also close, and a mode in it then isn't listed.", "local_modes": [{"r²SCAN_wavenumber_cm⁻¹": 352, "degeneracy": 3, "split_in_this_cell_into_cm⁻¹": [352, 352, 352], "lies": "42% above the host's phonon bands", "shares_of_its_kinetic_energy": {"Al#1": 0.82, "Se#3": 0.04, "Se#5": 0.04, "Se#2": 0.04, "Se#4": 0.04}, "by_method_with_64_sites_and_one_k_point_cm⁻¹": {"r²SCAN": 352, "HSE06": 363, "PBEsol": 338, "RPBE": 354}, "methods'_range_as_%_of_their_mean": 6.9}], "light_atoms_in_r²SCAN": [{"atom": "Al#1", "neighbours_Å": {"Se#2": 2.412, "Se#5": 2.413, "Se#4": 2.413, "Se#3": 2.413}, "principal_axes": [{"axis": "-0.46 0.62 0.63", "force_constant_eV/Å²": 10.4, "own_wavenumber_cm⁻¹": 323, "quartiles_cm⁻¹": [350, 350, 350]}, {"axis": "0.84 0.54 0.08", "force_constant_eV/Å²": 10.3, "own_wavenumber_cm⁻¹": 323, "quartiles_cm⁻¹": [350, 350, 350]}, {"axis": "0.29 -0.57 0.77", "force_constant_eV/Å²": 10.3, "own_wavenumber_cm⁻¹": 323, "quartiles_cm⁻¹": [350, 350, 350]}]}], "bonds_by_method_with_64_sites_and_one_k_point_Å": {"mean from Al#1 to Se#2, Se#5, Se#4 and Se#3": {"r²SCAN": 2.412, "HSE06": 2.404, "PBEsol": 2.429, "RPBE": 2.412}}, "host_crystal": {"primitive_cell_Å": ["2.8333 -2.8333 0.0000", "-2.8333 0.0000 -2.8333", "2.8333 2.8333 0.0000"], "supercell_matrices": {"64 sites": [[-2, 0, 2], [-2, 0, -2], [-2, -4, -2]]}}, "run_times": ["r²SCAN relaxation, force constants and local modes, in VASP, in the small cell, on a 2×2×2 k-mesh (64 atoms): 4,605 s on 32 vCPUs (AMD EPYC).", "r²SCAN relaxation and displacements, in VASP, in the small cell (64 atoms): 795 s on 16 vCPUs (AMD EPYC).", "HSE06 relaxation and displacements, in VASP, in the small cell (64 atoms): 628 s on 32 vCPUs (AMD EPYC).", "PBEsol relaxation and displacements, in VASP, in the small cell (64 atoms): 275 s on 16 vCPUs (Intel Xeon).", "RPBE relaxation and displacements, in VASP, in the small cell (64 atoms): 460 s on 16 vCPUs (AMD EPYC).", "r²SCAN single point at another spin, in VASP, in the small cell (64 atoms): 171 s on 32 vCPUs (AMD EPYC)."]}